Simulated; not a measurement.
{"formula": "LaNiPdSn2", "space_group": "P4/nmm", "property": "orbital make-up of the electronic states", "method": {"name": "r²SCAN, with Löwdin's projections of the states", "program": "our DFT code", "known_error": "In our tests on 61 crystals, our DFT code and VASP agreed within 0.05 eV on a centre and 1 point on a share nine times in ten, but another choice of orbitals often changes a share by 10 to 60% of itself, and typically moves a centre by 0.1 eV, or by 0.3 for an early metal's d and 0.7 for a metal's p."}, "notes": ["Our DFT code projects the states on free atoms' orbitals, made orthogonal by Löwdin's method, and our own script averages over energy, so counts and shares are approximate.", "A shell's centre is the mean energy of the middle 80% of its filled states, over all its element's atoms, and its marks are the means around their 10% and 90% points. Its count includes its share of the bonds, so a formally empty shell has one too.", "Energies are from the Fermi level, and states are counted down to −12 eV, or −17 for La 5d, Sn 5s and Sn 5p. A shell may have gaps between its marks, so its centre is a mean and needn't be a level. Weight in a distant band can pull a mark far out, and the centre too.", "Densities of states are of both spins, and are converged to about 5%, except beside narrow peaks and in dips. Those at the Fermi level are averaged over about 0.1 eV, so beside a steep edge they take in its tail.", "The rest of the states lies in shells that aren't named, such as most elements' outer s, or in no orbital, as between the atoms. Most metals' empty p shells aren't projected on, so their neighbours' counts and shares take in part of that weight.", "The d shell of La is wide enough to take in part of the neighbours' states, so its weight in the filled states and at the Fermi level can be too high.", "The f shell of La is empty in the free atom, so its count is mixed in from other states, and its weight in the filled states and at the Fermi level depends much on the projection.", "These states are calculated without spin–orbit coupling, which would split Sn 5p."], "structure": {"origin_choice": 2, "cell": {"a": 4.546, "c": 10.326}, "sites": [["La", "2c", 0.25, 0.25, 0.2488], ["Ni", "2c", 0.25, 0.25, 0.6183], ["Pd", "2a", 0.75, 0.25, 0], ["Sn", "2b", 0.75, 0.25, 0.5], ["Sn", "2c", 0.25, 0.25, 0.8611]], "relaxed_in": "r²SCAN", "starting_structure": "a guess, made by putting other elements into another crystal's structure, and relaxing or resizing it with learned potentials"}, "values": {"filled_shells": {"La 5d": {"electrons_per_atom": 2.2, "centre_eV": -2.29, "lower_mark_eV": -6.9, "upper_mark_eV": -0.3}, "La 4f": {"electrons_per_atom": 0.2, "centre_eV": -1.7, "lower_mark_eV": -4.6, "upper_mark_eV": -0.2}, "Ni 3d": {"electrons_per_atom": 8.9, "centre_eV": -1.86, "lower_mark_eV": -2.9, "upper_mark_eV": -1.0}, "Pd 4d": {"electrons_per_atom": 9.3, "centre_eV": -3.13, "lower_mark_eV": -4.3, "upper_mark_eV": -1.8}, "Sn 5s": {"electrons_per_atom": 1.4, "centre_eV": -7.66, "lower_mark_eV": -9.4, "upper_mark_eV": -3.3}, "Sn 5p": {"electrons_per_atom": 2.8, "centre_eV": -2.82, "lower_mark_eV": -5.5, "upper_mark_eV": -0.5}}, "states_at_the_fermi_level_per_eV_per_atom": 0.56, "mean_states_per_eV_per_atom_in_ranges_from_the_fermi_level": {"−1.5 to 0 eV": 0.74, "−0.3 to 0 eV": 0.57, "0 to 0.3 eV": 0.49, "0 to 1.5 eV": 0.41}, "shares_at_the_fermi_level_percent": {"Sn 5p": 30, "La 5d": 28, "Ni 3d": 18, "Pd 4d": 11, "La 4f": 3, "Sn 5s": 3, "the rest": 6}, "states_at_the_fermi_level_per_eV_per_atom_of_its_element": {"La 5d": 0.77, "La 4f": 0.092, "Ni 3d": 0.5, "Pd 4d": 0.31, "Sn 5s": 0.045, "Sn 5p": 0.42}}, "ground_state": {"method": "r²SCAN", "program": "our DFT code", "energy_above_hull_meV_per_atom": 0, "magnetic_order": "none"}, "notes_on_the_results": {"notes": ["Within 1.5 eV of the Fermi level the density of states, per eV and atom and averaged over about 0.1 eV, is highest (0.92) at −0.70 eV. Within 1.5 eV of the Fermi level it is lowest (0.31) at +1.35 eV."]}, "run_times": {"this_property": ["Our DFT code, r²SCAN single point with density of states (10 atoms, 256 k-points, 1,575-point k-mesh for the density of states): 24 s on 16 vCPUs (AMD EPYC)."]}}